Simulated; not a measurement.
{"reaction": "Ti(N(CH3)2)3Cp + AlCl3 → Ti(N(CH3)2)2CpCl + Al(N(CH3)2)Cl2", "what": "Exchange of ligands in the gas: N(CH3)2 on Ti changes places with Cl on the Al of AlCl3.", "abbreviations": {"Cp": "cyclopentadienyl, C5H5"}, "about": "One reaction of two uncharged molecules in the gas. The first is a precursor for atomic layer or chemical vapour deposition, a fragment of one or the product of its earlier exchanges, and the other a co-reactant, etchant, by-product or radical that it may meet. Such reactions run where doses overlap, and are only analogues of those on a surface. The reaction was listed by rule, so the same pair may react faster in another way, and its molecules may never have been made. Each is taken as a monomer, though some, such as BH3 and many of Al's, dimerise. Formulas show which atoms are joined, and no multiple bonds.", "method": {"program": "PySCF 2.15.1, in Gaussian basis sets with density fitting. Elements beyond Kr have scalar-relativistic core potentials, and lighter ones no relativity.", "search": "The learned potential OrbMol-v2 searched each molecule's shapes, conformers and spins. It sought the path from random guesses with the bonds half made, and by drawing the free molecules together, and followed each saddle down on both sides. Isomers of one complex are taken to interconvert freely.", "structures": "The lowest few forms of each molecule and the lowest path's saddles were relaxed in ωB97X-D3(BJ), in def2-TZVP with def2-SVP on C and H. So were that path's intermediates, and the reactants' complex and the deepest one where the potential binds them by over 34 kJ/mol, in one whole spin. That functional also gave the harmonic vibrations (by finite differences), the dipoles, the Mayer bond orders and the Hirshfeld charges, whose free atoms are spherical, spin-restricted Hartree–Fock ones.", "energies": "Single points on those structures in def2-TZVPD, with no counterpoise correction. ωB97M-V is the main method, and each molecule has the spin that is lowest in it. Open shells are unrestricted, and so is a singlet saddle, pair's complex or molecule with a partly filled d shell, where ωB97X-D3(BJ) finds that lower. Those states were tested for stability only in that functional, from which the others start. The d⁰ molecules of Cr, Ru and Os were tested too, unless a doubt says otherwise, but are taken as open shells only where all four functionals prefer that by 8 kJ/mol or more, since exact exchange favours it. Other singlet molecules are restricted and untested. r²SCAN has no exact exchange, and usually puts barriers too low. Spin–orbit coupling is left out, but for the levels of free O, OH and halogen atoms, which are from separate first-order PBE0 runs in our DFT code.", "thermal_terms": "Ideal gases at 1 bar, of rigid rotors with unscaled harmonic vibrations, each in one conformer. The entropy of modes under about 100 cm⁻¹ is damped by Grimme's formula. All the methods share these terms.", "rates": "Transition-state theory from the free reactants over each saddle, with Eckart's tunnelling. That is in series with their meeting, as hard spheres 5 Å across, and with the products' parting, by detailed balance with such a meeting (or for a single product, with its falling apart at kT/h). They're forward rates, in the limit of high pressure, with any complex in a steady state. An error of 10 kJ/mol changes one eightfold at 300 °C. The shared entropies' error can be tenfold too, and isn't in the spread."}, "known_errors": ["Against measurements on small molecules, ωB97M-V missed three of our five marks. Its reaction enthalpies are off by 7 kJ/mol on average (8%) in 27 cases with no transition metal, which passed, and by 20 (24%) in 14 with one, which missed. Its 16 rates of abstraction are off threefold on average, which passed. Its 12 other rates are off twentyfold, and their changes between like cases by 106%, which missed. The worst are its only two of transition metals: Ti(NMe2)4 with NH3 is ten million times too slow, for no known reason, and Fe(CO)4 with H2, which changes spin, 20,000 times too fast. Its 20 activation energies are off by 7 kJ/mol (42%), which missed. In that order CCSD(T), which lacks that Ti case, is off by 6%, 16%, elevenfold, eightfold and 21%. Four more cases have no calculated rate. Nearly all the rates are of silanes and germanes, and none is of Mo, W, Ru, Rh or Ir, nor of an exchange between centres, a silylation, an addition to an oxo or a transfer of O.", "In 47 random cases with a rate, most of them small, a separate search from other random starts gave one over ten times higher in 1 (2%), by 300,000 times, and over ten times lower in 2.", "DFT refines only the potential's lowest saddle for a stage, unless that fails. "], "molecules": {"Ti(N(CH3)2)3Cp": {"spin": "singlet", "reacting_bonds": ["Ti–N 1.91 Å, order 1.00"], "dipole_D": 0.39, "symmetry_number": 1}, "AlCl3": {"spin": "singlet", "reacting_bonds": ["Al–Cl 2.07 Å, order 1.27"], "charges_e": ["Al +0.54"], "dipole_D": 0.0, "symmetry_number": 6}, "Ti(N(CH3)2)2CpCl": {"spin": "singlet", "reacting_bonds": ["Ti–Cl 2.29 Å, order 1.06"], "dipole_D": 3.66, "symmetry_number": 1}, "Al(N(CH3)2)Cl2": {"spin": "singlet", "reacting_bonds": ["Al–N 1.75 Å, order 1.25"], "charges_e": ["Al +0.55"], "dipole_D": 2.37, "symmetry_number": 2}}, "reaction_enthalpy_at_298_K_kJ_mol": {"ωB97M-V": -55.3, "PW6B95-D3(BJ)": -57.5, "PBE0-D3(BJ)": -56.2, "r²SCAN-D4": -54.3, "range": "3.2 kJ/mol, 6% of their mean size", "signs": "agree"}, "of_which_zero_point_kJ_mol": 4.1, "reaction_entropy_at_298_K_J_mol_K": 3.0, "ωB97M-V_reaction_free_energy_at_1_bar_kJ_mol": {"100 °C": -56.6, "200 °C": -57.1, "300 °C": -57.7, "400 °C": -58.3}, "paths": [{"whole_spin": "singlet", "tries": 136, "path": "The lowest found. A lower one may exist.", "stages": [{"saddle_between": "the reactants' complex and the products' complex, by descents in DFT", "imaginary_mode_cm-1": "60i", "enthalpy_over_the_free_reactants_at_298_K_kJ_mol": {"ωB97M-V": -130.2, "PW6B95-D3(BJ)": -137.8, "PBE0-D3(BJ)": -129.0, "r²SCAN-D4": -124.2, "range": "13.6 kJ/mol, 10% of their mean size", "signs": "agree"}, "of_which_zero_point_kJ_mol": 11.5, "entropy_at_298_K_J_mol_K": -224.8, "parting": ["Ti–N 3.07 Å, order 0.12", "Al–Cl 2.25 Å, order 0.67"], "forming": ["Ti–Cl 2.49 Å, order 0.62", "Al–N 1.82 Å, order 0.94"], "charge_on_the_first_reactants_atoms_e": 0.2, "structure_Å": "Ti 0.00 0.00 0.00; C 1.19 -2.55 0.84; H 2.08 -2.05 0.42; H 1.48 -2.96 1.82; H 0.94 -3.40 0.18; N 0.07 -1.63 0.98; C -1.10 -2.35 1.43; H -1.97 -1.69 1.49; H -1.36 -3.17 0.72; H -0.93 -2.82 2.41; C 0.09 3.51 1.17; H -1.01 3.41 1.16; H 0.33 4.58 1.32; H 0.48 2.96 2.04; N 0.66 2.99 -0.07; C 0.15 3.76 -1.20; H -0.95 3.66 -1.28; H 0.60 3.43 -2.14; H 0.37 4.84 -1.10; C -1.28 0.77 2.25; H -1.54 1.78 2.63; H -0.23 0.58 2.49; H -1.89 0.03 2.80; N -1.53 0.69 0.81; C -2.87 1.11 0.48; H -3.06 2.14 0.83; H -3.62 0.46 0.95; H -3.04 1.10 -0.61; C 0.53 0.61 -2.24; H 1.23 1.41 -2.45; C -0.87 0.71 -2.08; H -1.45 1.63 -2.15; C -1.37 -0.58 -1.78; H -2.41 -0.84 -1.59; C -0.28 -1.49 -1.78; H -0.35 -2.55 -1.57; C 0.89 -0.75 -2.03; H 1.91 -1.14 -2.05; Al 2.44 2.62 0.06; Cl 3.51 3.68 1.55; Cl 2.27 0.52 0.86; Cl 3.47 2.52 -1.80"}], "lowest_complexes_found": [{"what": "the reactants' complex", "enthalpy_over_the_free_reactants_at_298_K_kJ_mol": {"ωB97M-V": -181.8, "PW6B95-D3(BJ)": -183.3, "PBE0-D3(BJ)": -175.6, "r²SCAN-D4": -165.9, "range": "17.4 kJ/mol, 10% of their mean size", "signs": "agree"}, "entropy_at_298_K_J_mol_K": -215.6, "parting": ["Ti–N 2.15 Å, order 0.54", "Al–Cl 2.13 Å, order 1.04"], "forming": ["Ti–Cl 3.94 Å, order 0.06", "Al–N 1.94 Å, order 0.66"], "charge_on_the_first_reactants_atoms_e": 0.36}]}], "rates": {"°C": [100, 200, 300, 400], "log10_rate_constant_cm3_per_molecule_and_s": {"ωB97M-V": [-9.6, -9.6, -9.5, -9.5], "PW6B95-D3(BJ)": [-9.6, -9.6, -9.5, -9.5], "PBE0-D3(BJ)": [-9.6, -9.6, -9.5, -9.5], "r²SCAN-D4": [-9.6, -9.6, -9.5, -9.5], "range": [0.0, 0.0, 0.0, 0.0]}, "ωB97M-V_log10_chance_per_collision": [0.0, 0.0, 0.0, 0.0], "ωB97M-V_limited_at_300_°C_by": "the reactants' meeting, so this is only a ceiling, and the need to line up can make the real rate far lower", "ωB97M-V_tunnelling_factor_at_the_highest_saddle": [1.0, 1.0, 1.0, 1.0]}, "doubts": ["Some of these results are doubtful; see the notes after them."], "notes_on_the_results": {"doubts": ["Its highest saddle lies below the free reactants in electronic energy, where transition-state theory overstates the rate. No barrier was sought on the way into the complex before it."]}, "run_times": ["search over shapes, conformers and spins, with the learned potential OrbMol-v2, 2 runs (30 to 38 atoms): 174 to 296 s each on 16 vCPUs (AMD EPYC).", "ωB97X-D3(BJ) relaxations and vibrations, and single points in four functionals, in PySCF, 2 runs (30 to 38 atoms): 4,682 to 7,321 s each on 16 vCPUs (AMD EPYC, Intel Xeon).", "search over shapes, conformers and spins, with the learned potential OrbMol-v2, 2 runs (4 to 12 atoms): 13 to 36 s each on 4 vCPUs (AMD EPYC).", "ωB97X-D3(BJ) relaxations and vibrations, and single points in four functionals, in PySCF (4 atoms): 68 s on 4 vCPUs (AMD EPYC).", "ωB97X-D3(BJ) relaxations and vibrations, and single points in four functionals, in PySCF (12 atoms): 352 s on 8 vCPUs (AMD EPYC).", "search for a reaction's path, with the learned potential OrbMol-v2 (42 atoms): 5,985 s on 16 vCPUs (AMD EPYC).", "ωB97X-D3(BJ) saddle search and vibrations, and single points in four functionals, in PySCF (42 atoms): 24,477 s on 32 vCPUs (AMD EPYC).", "ωB97X-D3(BJ) relaxation of a complex, its vibrations, and single points in four functionals, in PySCF (42 atoms): 14,791 s on 32 vCPUs (AMD EPYC)."]}